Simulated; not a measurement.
{"formula": "K4RaH6", "space_group": "Cmcm", "property": "band gap", "method": {"name": "HSE06, without phonons or spin–orbit coupling, but for the values that name the coupling", "program": "dft", "known_error": "In our tests on 150 semiconductors to which it gave 1 to 4 eV, HSE06 missed the measured gap by 0.3 eV on average, and was up to about 1 eV too narrow in ionic ones."}, "notes": ["The change that spin–orbit coupling makes to the gap is from HSE06 made self-consistent with it.", "Coordinates of k are in the reciprocal axes of the conventional cell.", "The remaining notes are on the crystal's structure and ground state.", "Nearly all the compounds of Ra from which the hull is built are copies of like elements' compounds, so a missing competing phase is likelier than usual."], "values": {"band_gap_eV": 3.82, "gap_type": "indirect", "valence_top_at": "zone-boundary point k = (0.5, 0.5, 0)", "conduction_bottom_at": "Γ", "least_direct_gap_eV": 3.88, "least_direct_gap_at": "Γ", "band_gap_with_spin_orbit_eV": 3.81, "gap_type_with_spin_orbit": "direct, or nearly so", "least_direct_gap_with_spin_orbit_eV": 3.81}, "structure": {"cell": {"a": 3.988, "b": 13.189, "c": 19.064}, "sites": [["K", "8f", 0, 0.0906, 0.1346], ["K", "8f", 0, 0.3615, 0.0433], ["Ra", "4c", 0, 0.834, 0.25], ["H", "4a", 0, 0, 0], ["H", "4c", 0, 0.196, 0.25], ["H", "8f", 0, 0.2671, 0.5969], ["H", "8f", 0, 0.4404, 0.1706]], "relaxed_in": "r²SCAN", "starting_structure": "a guess, made by putting other elements into another crystal's structure, with its cell estimated from like compounds, by learned potentials and a fit to DFT's volumes"}, "ground_state": {"method": "r²SCAN", "program": "dft", "energy_above_hull_meV_per_atom": 36, "band_gap_eV": 3.21, "band_gap_with_spin_orbit_eV": 3.21, "magnetic_order": "none"}, "run_times": {"this_property": ["HSE06 single point with band energies (22 atoms, 15 k-points, bands at 5 k-points): 20 s on 32 vCPUs (Intel Xeon).", "HSE06 single point (22 atoms, 12 k-points): 16 s on 16 vCPUs (Intel Xeon).", "HSE06+SOC single point (22 atoms, 12 k-points): 5.2 min on 32 vCPUs (Intel Xeon).", "Together these used 3.0 vCPU-hours."]}}